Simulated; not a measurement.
{"material": "R-3m Ba₂NF(10-14) on Pnma SrHfO₃(101)", "family": "junctions of semiconductors and insulators", "design": {"substrate": "SrHfO3", "film": "Ba2NF", "fit": 1}, "method": "One abrupt interface between two stoichiometric slabs in vacuum, at 0 K, with the film strained to the substrate. Indices are on the axes of each space group's standard setting. Each crystal was relaxed beforehand in r²SCAN+rVV10 in VASP. The learned potential PET-MAD ranked its faces and endings, and with D3 chose the arrangement, and but for magnetic metals and some other magnets set the film's thinning and inner displacements and each slab's far face, which DFT holds as they are. r²SCAN+rVV10 in our DFT code (PAW, 480 eV, dipole correction) relaxed up to 6 Å on each side of the interface, and the same atoms of each slab alone, for up to three pairs of endings. The values are those of the pair with the highest work of separation less the cost of its two cuts, which is the potential's less what the bare slabs gain in DFT. Band edges are those of the unstrained bulk crystals in HSE06, plus any spin–orbit shift from r²SCAN in VASP, lined up by the atoms' potentials in each slab's middle, and followed to the interface along any field there.", "check_against_measurements": {"summary": "The valence offsets were compared with published measurements on 103 pairs, whatever face was measured, and the conduction offsets on 40, many of them derived from measured gaps. They were 0.91 and 0.93 eV off (root mean square). Half of the valence offsets were within 0.38 eV, but 19 missed by over 1 eV, and the worst by 3.9 eV. Sorted afterwards, those with a face that is said to be made neutral by a partly filled plane, or with a warning of a field, did no better than predicting no change, and those with a gap of over 6 eV were about 1.2 eV off. The work and the dipole are unchecked. About a fifth of the library was added after this comparison: most of its magnets, ordered alloys and semimetals, every crystal of over 24 atoms, and those with Pr, Nd or a noble gas.", "properties": {"valence offset": {"bar": "missed, with a mean error in a change of 0.92 eV, against a bar of 0.35 and 1.76 for predicting no change", "least_change_taken_as_resolved": "0.95 eV"}, "conduction offset": {"bar": "missed, with a mean error in a change of 0.70 eV, against a bar of 0.35 and 1.42 for predicting no change", "least_change_taken_as_resolved": "0.95 eV"}}}, "known_limit": "Our DFT code often warns that a k-mesh, which is shifted off Γ, lacks the crystal's symmetry. For 107 bulk crystals with that warning, the HSE06 gaps were within 0.1 eV of VASP's. Its effect on the slabs is untested.", "warnings": ["Nothing tests how far the two crystals would react in time, or whether this interface could be grown. Other faces, endings or oxygen contents can give very different values."], "caution": "Some of these results are doubtful; see the notes after them.", "substrate": {"formula": "SrHfO3", "space_group": "Pnma", "lattice_lengths_A": [5.779, 8.146, 5.761], "face": "(101)", "cells_in_the_ending": 1, "outer_planes_before_relaxing": "O₄, Hf₄O₃ at 0.4 Å, O at 0.7 Å, Sr₄O₄ at 2.4 Å", "on_the_relaxed_bare_face": "each element's outermost atom lies at a depth of 0.0 Å for O, 0.4 Å for Hf and 2.1 Å for Sr", "hse06_gap_eV": 5.74, "r2scan_rvv10_gap_without_spin_orbit_coupling_eV": 4.77, "spin_orbit_coupling_included": true, "bare_ionisation_energy_eV": 6.79, "bare_electron_affinity_eV": 1.05}, "film": {"formula": "Ba2NF", "space_group": "R-3m", "lattice_lengths_A": [3.977, 3.977, 19.709], "face": "(10-14)", "cells_in_the_ending": 1, "outer_planes_before_relaxing": "Ba₂NF, Ba₂NF at 2.9 Å", "on_the_relaxed_bare_face": "each element's outermost atom lies at a depth of 0.0 Å for Ba, 0.1 Å for F and 0.3 Å for N", "note": "The lattice lengths are the unstrained crystal's, and the bare levels the strained film's.", "hse06_gap_eV": 1.84, "r2scan_rvv10_gap_without_spin_orbit_coupling_eV": 1.1, "spin_orbit_coupling_included": true, "bare_ionisation_energy_eV": 3.02, "bare_electron_affinity_eV": 1.18}, "fit": "2 cells of Ba₂NF(10-14) on 1 of SrHfO₃(101), with [1-210] along [010], in 66.5 Å² and 164 atoms; the film is strained by +2.4% and +1.8% in the plane and −1.1% along its normal", "values": {"valence_offset_eV": 2.28, "conduction_offset_eV": -1.62, "work_of_separation_J_per_m2": 2.62, "shortest_distance_across_A": 2.07, "interface_dipole_eV": -1.49, "alignment": "straddling (type I), with the lower conduction edge in Ba₂NF and the higher valence edge in Ba₂NF"}, "standard_errors": {}, "definitions": {"valence_offset_eV": "The film's valence edge less the substrate's.", "conduction_offset_eV": "The film's conduction edge less the substrate's.", "work_of_separation_J_per_m2": "The energy to part the interface into two relaxed slabs, with the film still strained.", "shortest_distance_across_A": "The shortest distance between an atom of the substrate and one of the film.", "interface_dipole_eV": "How far joining raises the film's levels against the substrate's, from where a common vacuum level puts them."}, "search": ["the learned potential PET-MAD, with D3's dispersion, relaxed 32 placings of 2 pairs of endings, and has a work of separation of 2.63 J/m² for this one", "SrHfO₃ ends, before relaxing and in one cell of its face, in O₄, Hf₄O₃ at 0.4 Å, O at 0.7 Å, Sr₄O₄ at 2.4 Å", "Ba₂NF ends, before relaxing and in one cell of its face, in Ba₂NF, Ba₂NF at 2.9 Å"], "other_endings": ["in the same DFT with SrHfO₃ ending in Sr₄O₄, O₄ at 1.9 Å, Hf₄O₃ at 2.3 Å, O at 2.5 Å, which ranks 1.28 J/m² behind: valence offset +2.53 eV, conduction offset −1.37 eV, dipole +0.30 eV and work of separation 1.34 J/m², with a bare ionisation energy of 5.25 eV for SrHfO₃ and F–Sr nearest across (its joined cell's furthest atom, of Sr, moved 0.27 Å; less sure, for a field in a slab)"], "bonding": "shortest distance across 2.07 Å (N–Hf, the film's atom first); contacts within 1.17 times their covalent radii and 0.7 Å of both atoms' shortest: N–Hf 3.0 per nm² at 2.07 Å, F–Hf 3.0 per nm² at 2.30 Å, Ba–O 24.1 per nm² at 2.66–3.29 Å", "structure": {"cell_A": [[8.146, 0.0, 0.0], [0.0, 8.16, 0.0], [0.0, 0.0, 53.76]], "symbols": "Sr Sr O O O O Sr Sr O O O O Hf Hf Hf Hf O O O O Sr Sr O O O O Sr Sr O O O O Hf Hf Hf Hf O O O O Sr Sr O O O O Sr Sr O O O O Hf Hf Hf Hf O O O O Sr Sr O O O O Sr Sr O O O O Hf Hf Hf Hf O O O O Sr Sr O O O O Sr Sr O O O O Hf Hf Hf Hf O O O O Ba N F Ba Ba N F Ba Ba N F Ba Ba N F Ba Ba N F Ba Ba N F Ba Ba N F Ba Ba N F Ba Ba N F Ba Ba N F Ba Ba N F Ba Ba N F Ba Ba N F Ba Ba N F Ba Ba N F Ba Ba N F Ba", "substrate_atoms": 100, "positions_from_the_learned_potential_A": [[2.04, 6.15, 6.89], [2.04, 1.66, 6.86], [4.4, 4.16, 6.8], [3.72, 7.92, 6.78], [0.35, 7.92, 6.78], [7.81, 4.16, 6.8], [6.11, 2.28, 6.97], [6.11, 6.03, 7.0], [6.11, 0.26, 8.44], [3.7, 1.98, 8.63], [0.37, 1.98, 8.63], [2.04, 4.46, 8.65], [8.12, 8.1, 8.79], [0.02, 4.03, 8.8], [4.06, 4.03, 8.8], [4.1, 8.1, 8.79], [6.11, 3.63, 9.06], [4.45, 6.07, 9.03], [7.77, 6.07, 9.03], [2.04, 7.81, 9.12], [2.04, 1.92, 10.76], [2.04, 5.95, 10.83], [4.37, 0.19, 10.87], [7.85, 0.19, 10.87], [3.78, 3.79, 10.88], [0.29, 3.79, 10.88], [6.11, 6.19, 10.97], [6.11, 2.07, 11.01], [6.11, 4.26, 12.58], [3.78, 6.08, 12.66], [0.29, 6.08, 12.66], [2.04, 0.3, 12.69], [0.0, 4.04, 12.91], [0.0, 8.12, 12.91], [4.07, 8.12, 12.91], [4.07, 4.04, 12.91], [6.11, 7.79, 13.14], [4.36, 2.0, 13.17], [7.85, 2.0, 13.17], [2.04, 3.82, 13.25], [2.04, 6.01, 14.83], [2.04, 1.89, 14.88], [4.36, 4.31, 14.95], [7.85, 4.31, 14.95], [3.78, 7.87, 14.95], [0.29, 7.87, 14.95], [6.11, 2.13, 15.03], [6.11, 6.17, 15.07], [6.11, 0.2, 16.66], [3.78, 2.01, 16.74], [0.29, 2.01, 16.74], [2.04, 4.39, 16.77], [0.0, 8.14, 16.99], [0.0, 4.06, 16.99], [4.07, 4.06, 16.99], [4.07, 8.14, 16.99], [6.11, 3.72, 17.22], [4.36, 6.1, 17.25], [7.85, 6.1, 17.25], [2.04, 7.91, 17.33], [2.04, 1.94, 18.91], [2.04, 5.98, 18.96], [4.36, 0.24, 19.03], [7.85, 0.24, 19.03], [3.78, 3.8, 19.03], [0.29, 3.8, 19.03], [6.11, 6.22, 19.11], [6.11, 2.1, 19.15], [6.11, 4.33, 20.75], [3.75, 6.12, 20.83], [0.32, 6.12, 20.83], [2.04, 0.37, 20.86], [8.14, 4.07, 21.08], [8.14, 8.16, 21.06], [4.07, 8.16, 21.06], [4.07, 4.07, 21.08], [6.11, 7.77, 21.33], [4.41, 2.03, 21.33], [7.81, 2.03, 21.33], [2.04, 3.82, 21.37], [2.03, 5.94, 23.01], [2.03, 2.03, 23.08], [4.29, 4.31, 23.09], [3.73, 7.95, 23.12], [0.34, 7.95, 23.12], [7.93, 4.31, 23.1], [6.11, 2.23, 23.23], [6.11, 6.04, 23.25], [6.11, 0.23, 25.02], [3.85, 2.03, 25.0], [0.23, 2.03, 25.0], [2.04, 4.35, 24.97], [0.04, 8.14, 25.06], [0.01, 4.08, 25.31], [4.05, 4.08, 25.31], [4.03, 8.14, 25.06], [6.11, 3.86, 25.21], [4.33, 6.16, 25.32], [7.89, 6.16, 25.31], [2.04, 7.99, 25.57], [8.13, 4.59, 46.98], [2.03, 6.28, 46.68], [2.05, 2.34, 46.87], [4.06, 0.09, 46.83], [2.02, 6.52, 44.14], [4.06, 0.27, 44.2], [4.07, 4.29, 44.23], [2.03, 2.1, 44.11], [8.14, 0.35, 41.32], [2.03, 2.17, 41.32], [2.03, 6.25, 41.32], [4.07, 4.0, 41.31], [2.03, 2.36, 38.53], [4.06, 4.18, 38.53], [4.06, 0.1, 38.52], [2.03, 6.01, 38.51], [8.14, 4.37, 35.74], [2.03, 6.18, 35.74], [2.03, 2.11, 35.73], [4.07, 8.02, 35.72], [2.03, 6.38, 32.94], [4.06, 0.03, 32.94], [4.06, 4.12, 32.94], [2.03, 1.87, 32.93], [8.13, 0.16, 30.22], [2.03, 1.95, 30.19], [2.04, 6.12, 30.05], [4.07, 3.84, 30.09], [2.04, 2.08, 27.29], [0.07, 4.04, 27.36], [8.0, 0.06, 27.35], [2.03, 5.97, 27.29], [4.06, 4.59, 46.98], [6.11, 6.28, 46.68], [6.12, 2.34, 46.87], [8.13, 0.09, 46.83], [6.09, 6.52, 44.14], [8.14, 0.27, 44.2], [8.14, 4.29, 44.23], [6.1, 2.1, 44.11], [4.07, 0.35, 41.32], [6.1, 2.17, 41.32], [6.1, 6.25, 41.32], [8.14, 4.0, 41.31], [6.1, 2.36, 38.53], [8.14, 4.18, 38.53], [8.14, 0.1, 38.52], [6.1, 6.01, 38.51], [4.07, 4.37, 35.74], [6.1, 6.18, 35.74], [6.1, 2.11, 35.73], [8.14, 8.02, 35.72], [6.1, 6.38, 32.94], [8.14, 0.03, 32.94], [8.14, 4.12, 32.94], [6.1, 1.87, 32.93], [4.06, 0.16, 30.22], [6.11, 2.04, 30.18], [6.11, 6.08, 30.05], [8.14, 3.83, 30.09], [6.11, 2.12, 27.28], [4.0, 4.04, 27.36], [4.23, 0.06, 27.35], [6.11, 5.99, 27.29]], "relaxed_positions_A": [[2.04, 6.15, 6.89], [2.04, 1.66, 6.86], [4.4, 4.16, 6.8], [3.72, 7.92, 6.78], [0.35, 7.92, 6.78], [7.81, 4.16, 6.8], [6.11, 2.28, 6.97], [6.11, 6.03, 7.0], [6.11, 0.26, 8.44], [3.7, 1.98, 8.63], [0.37, 1.98, 8.63], [2.04, 4.46, 8.65], [8.12, 8.1, 8.79], [0.02, 4.03, 8.8], [4.06, 4.03, 8.8], [4.1, 8.1, 8.79], [6.11, 3.63, 9.06], [4.45, 6.07, 9.03], [7.77, 6.07, 9.03], [2.04, 7.81, 9.12], [2.04, 1.92, 10.76], [2.04, 5.95, 10.83], [4.37, 0.19, 10.87], [7.85, 0.19, 10.87], [3.78, 3.79, 10.88], [0.29, 3.79, 10.88], [6.11, 6.19, 10.97], [6.11, 2.07, 11.01], [6.11, 4.26, 12.58], [3.78, 6.08, 12.66], [0.29, 6.08, 12.66], [2.04, 0.3, 12.69], [0.0, 4.04, 12.91], [0.0, 8.12, 12.91], [4.07, 8.12, 12.91], [4.07, 4.04, 12.91], [6.11, 7.79, 13.14], [4.36, 2.0, 13.17], [7.85, 2.0, 13.17], [2.04, 3.82, 13.25], [2.04, 6.01, 14.83], [2.04, 1.89, 14.88], [4.36, 4.31, 14.95], [7.85, 4.31, 14.95], [3.78, 7.87, 14.95], [0.29, 7.87, 14.95], [6.11, 2.13, 15.03], [6.11, 6.17, 15.07], [6.11, 0.2, 16.66], [3.78, 2.01, 16.74], [0.29, 2.01, 16.74], [2.04, 4.39, 16.77], [0.0, 8.14, 16.99], [0.0, 4.06, 16.99], [4.07, 4.06, 16.99], [4.07, 8.14, 16.99], [6.11, 3.72, 17.22], [4.36, 6.1, 17.25], [7.85, 6.1, 17.25], [2.04, 7.91, 17.33], [2.04, 1.94, 18.91], [2.04, 5.98, 18.96], [4.36, 0.24, 19.03], [7.85, 0.24, 19.03], [3.78, 3.8, 19.03], [0.29, 3.8, 19.03], [6.11, 6.22, 19.11], [6.11, 2.1, 19.15], [6.11, 4.33, 20.77], [3.75, 6.12, 20.84], [0.32, 6.12, 20.84], [2.04, 0.36, 20.86], [8.15, 4.06, 21.08], [8.15, 8.15, 21.06], [4.07, 8.15, 21.06], [4.07, 4.06, 21.08], [6.11, 7.77, 21.33], [4.41, 2.02, 21.32], [7.81, 2.02, 21.32], [2.04, 3.81, 21.36], [2.04, 5.94, 23.01], [2.04, 2.03, 23.09], [4.28, 4.29, 23.1], [3.73, 7.96, 23.12], [0.34, 7.96, 23.12], [7.94, 4.29, 23.1], [6.11, 2.22, 23.23], [6.11, 6.03, 23.24], [6.11, 0.22, 25.02], [3.86, 2.02, 25.02], [0.21, 2.02, 25.02], [2.04, 4.33, 24.97], [0.04, 8.14, 25.06], [0.01, 4.08, 25.31], [4.06, 4.08, 25.31], [4.04, 8.14, 25.06], [6.11, 3.86, 25.21], [4.32, 6.15, 25.3], [7.89, 6.15, 25.3], [2.04, 7.98, 25.55], [8.14, 4.56, 46.94], [2.04, 6.24, 46.64], [2.05, 2.3, 46.83], [4.06, 0.05, 46.79], [2.02, 6.48, 44.1], [4.07, 0.23, 44.16], [4.07, 4.25, 44.19], [2.03, 2.06, 44.07], [8.14, 0.31, 41.28], [2.03, 2.13, 41.28], [2.03, 6.22, 41.28], [4.07, 3.96, 41.26], [2.03, 2.32, 38.49], [4.07, 4.14, 38.49], [4.07, 0.06, 38.48], [2.03, 5.97, 38.47], [8.14, 4.33, 35.69], [2.03, 6.15, 35.7], [2.03, 2.07, 35.69], [4.07, 7.98, 35.68], [2.03, 6.34, 32.9], [4.07, -0.0, 32.9], [4.07, 4.08, 32.9], [2.03, 1.83, 32.89], [8.14, 0.14, 30.17], [2.04, 1.92, 30.16], [2.04, 6.11, 30.04], [4.07, 3.85, 30.08], [2.04, 2.06, 27.28], [0.07, 4.05, 27.38], [7.99, 0.03, 27.35], [2.04, 5.97, 27.28], [4.06, 4.56, 46.94], [6.11, 6.24, 46.64], [6.13, 2.3, 46.83], [8.13, 0.05, 46.79], [6.1, 6.48, 44.1], [8.14, 0.23, 44.16], [8.14, 4.25, 44.19], [6.1, 2.06, 44.07], [4.07, 0.31, 41.28], [6.1, 2.13, 41.28], [6.1, 6.22, 41.28], [8.14, 3.96, 41.26], [6.11, 2.32, 38.49], [8.14, 4.14, 38.49], [8.14, 0.06, 38.48], [6.11, 5.97, 38.47], [4.07, 4.33, 35.69], [6.1, 6.15, 35.7], [6.1, 2.07, 35.69], [8.14, 7.98, 35.68], [6.11, 6.34, 32.9], [8.14, -0.0, 32.9], [8.14, 4.08, 32.9], [6.11, 1.83, 32.89], [4.07, 0.14, 30.17], [6.11, 2.02, 30.16], [6.11, 6.05, 30.04], [8.15, 3.85, 30.08], [6.11, 2.11, 27.27], [4.01, 4.05, 27.38], [4.23, 0.03, 27.35], [6.11, 5.98, 27.27]], "largest_force_eV_per_A": 0.018}, "notes_on_the_results": {"warnings": ["The slab of Ba₂NF carries a field, by which its levels are put 0.20 eV lower at the interface than in its middle. The values are less sure for that."]}, "run_times": ["structure search with the learned potential PET-MAD and D3 (164 atoms): 383 s on 16 vCPUs (AMD EPYC).", "r²SCAN+rVV10 potentials and edges of a bulk crystal in our DFT code, 2 runs (4 to 20 atoms): 5 to 13 s each on 16 vCPUs (AMD EPYC).", "HSE06 band edges of a bulk crystal in our DFT code (20 atoms): 32 s on 60 vCPUs (AMD EPYC).", "HSE06 band edges of a bulk crystal in our DFT code (4 atoms): 5 s on 16 vCPUs (AMD EPYC).", "r²SCAN+rVV10 relaxation of a slab in our DFT code, 5 runs (64 to 164 atoms): 54 to 383 s each on 16 vCPUs (AMD EPYC).", "r²SCAN+rVV10 single point of a slab in our DFT code, 5 runs (64 to 164 atoms): 52 to 566 s each on 16 vCPUs (AMD EPYC, Intel Xeon)."]}